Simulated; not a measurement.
{"material": "Pm-3m Ca₃PN(110) on F-43m ZnS(110)", "family": "junctions of semiconductors and insulators", "design": {"substrate": "ZnS", "film": "Ca3PN", "fit": 1}, "method": "One abrupt interface between two stoichiometric slabs in vacuum, at 0 K, with the film strained to the substrate. Indices are on the axes of each space group's standard setting. Each crystal was relaxed beforehand in r²SCAN+rVV10 in VASP. The learned potential PET-MAD ranked its faces and endings, and with D3 chose the arrangement, and but for magnetic metals and some other magnets set the film's thinning and inner displacements and each slab's far face, which DFT holds as they are. r²SCAN+rVV10 in our DFT code (PAW, 480 eV, dipole correction) relaxed up to 6 Å on each side of the interface, and the same atoms of each slab alone, for up to three pairs of endings. The values are those of the pair with the highest work of separation less the cost of its two cuts, which is the potential's less what the bare slabs gain in DFT. Band edges are those of the unstrained bulk crystals in HSE06, plus any spin–orbit shift from r²SCAN in VASP, lined up by the atoms' potentials in each slab's middle, and followed to the interface along any field there.", "check_against_measurements": {"summary": "The valence offsets were compared with published measurements on 103 pairs, whatever face was measured, and the conduction offsets on 40, many of them derived from measured gaps. They were 0.91 and 0.93 eV off (root mean square). Half of the valence offsets were within 0.38 eV, but 19 missed by over 1 eV, and the worst by 3.9 eV. Sorted afterwards, those with a face that is said to be made neutral by a partly filled plane, or with a warning of a field, did no better than predicting no change, and those with a gap of over 6 eV were about 1.2 eV off. The work and the dipole are unchecked. About a fifth of the library was added after this comparison: most of its magnets, ordered alloys and semimetals, every crystal of over 24 atoms, and those with Pr, Nd or a noble gas.", "properties": {"valence offset": {"bar": "missed, with a mean error in a change of 0.92 eV, against a bar of 0.35 and 1.76 for predicting no change", "least_change_taken_as_resolved": "0.95 eV"}, "conduction offset": {"bar": "missed, with a mean error in a change of 0.70 eV, against a bar of 0.35 and 1.42 for predicting no change", "least_change_taken_as_resolved": "0.95 eV"}}}, "known_limit": "Our DFT code often warns that a k-mesh, which is shifted off Γ, lacks the crystal's symmetry. For 107 bulk crystals with that warning, the HSE06 gaps were within 0.1 eV of VASP's. Its effect on the slabs is untested.", "warnings": ["Nothing tests how far the two crystals would react in time, or whether this interface could be grown. Other faces, endings or oxygen contents can give very different values."], "caution": "Some of these results are doubtful; see the notes after them.", "substrate": {"formula": "ZnS", "space_group": "F-43m", "lattice_lengths_A": [5.37, 5.37, 5.37], "face": "(110)", "cells_in_the_ending": 1, "outer_planes_before_relaxing": "ZnS, ZnS at 1.9 Å", "on_the_relaxed_bare_face": "each element's outermost atom lies at a depth of 0.0 Å for S and 0.6 Å for Zn", "hse06_gap_eV": 3.4, "r2scan_rvv10_gap_without_spin_orbit_coupling_eV": 2.7, "spin_orbit_coupling_included": true, "bare_ionisation_energy_eV": 6.79, "bare_electron_affinity_eV": 3.39}, "film": {"formula": "Ca3PN", "space_group": "Pm-3m", "lattice_lengths_A": [4.697, 4.697, 4.697], "face": "(110)", "cells_in_the_ending": 1, "outer_planes_before_relaxing": "Ca, CaPN at 1.7 Å (the cut goes through a plane of Ca₂, and leaves it partly filled, with Ca)", "on_the_relaxed_bare_face": "each element's outermost atom lies at a depth of 0.0 Å for Ca, 1.0 Å for N and 1.3 Å for P", "note": "The lattice lengths are the unstrained crystal's, and the bare levels the strained film's.", "hse06_gap_eV": 1.62, "r2scan_rvv10_gap_without_spin_orbit_coupling_eV": 1.11, "spin_orbit_coupling_included": false, "bare_ionisation_energy_eV": 2.07, "bare_electron_affinity_eV": 0.45}, "fit": "2 cells of Ca₃PN(110) on 3 of ZnS(110), with [1-10] along [1-1-2], in 61.2 Å² and 130 atoms; the film is strained by −1.0% and −1.0% in the plane and +0.6% along its normal", "values": {"valence_offset_eV": 2.02, "conduction_offset_eV": 0.23, "work_of_separation_J_per_m2": 0.94, "shortest_distance_across_A": 1.96, "interface_dipole_eV": -2.71, "alignment": "staggered (type II), with the lower conduction edge in ZnS and the higher valence edge in Ca₃PN"}, "standard_errors": {}, "definitions": {"valence_offset_eV": "The film's valence edge less the substrate's.", "conduction_offset_eV": "The film's conduction edge less the substrate's.", "work_of_separation_J_per_m2": "The energy to part the interface into two relaxed slabs, with the film still strained.", "shortest_distance_across_A": "The shortest distance between an atom of the substrate and one of the film.", "interface_dipole_eV": "How far joining raises the film's levels against the substrate's, from where a common vacuum level puts them."}, "search": ["the learned potential PET-MAD, with D3's dispersion, relaxed 32 placings, and has a work of separation of 1.02 J/m² for this one", "ZnS ends, before relaxing and in one cell of its face, in ZnS, ZnS at 1.9 Å", "Ca₃PN ends, before relaxing and in one cell of its face, in Ca, CaPN at 1.7 Å (the cut goes through a plane of Ca₂, and leaves it partly filled, with Ca)"], "other_endings": [], "bonding": "shortest distance across 1.96 Å (N–Zn, the film's atom first); contacts within 1.17 times their covalent radii and 0.7 Å of both atoms' shortest: N–Zn 1.6 per nm² at 1.96 Å, P–Zn 1.6 per nm² at 2.47 Å, Ca–S 6.5 per nm² at 2.63–2.92 Å, Ca–Zn 1.6 per nm² at 3.08 Å", "structure": {"cell_A": [[3.798, 5.37, 0.0], [-7.595, 5.37, 0.0], [0.0, 0.0, 56.0]], "symbols": "Zn S Zn S Zn S Zn S Zn S Zn S Zn S Zn S Zn S Zn S Zn S Zn S Zn S Zn S Zn S Zn S Zn S Zn S Zn S Zn S Zn S Zn S Zn S Zn S Zn S Zn S Zn S Zn S Zn S Zn S Ca Ca P N Ca Ca Ca P N Ca Ca Ca P N Ca Ca Ca P N Ca Ca Ca P N Ca Ca Ca P N Ca Ca Ca P N Ca Ca Ca P N Ca Ca Ca P N Ca Ca Ca P N Ca Ca Ca P N Ca Ca Ca P N Ca Ca Ca P N Ca Ca Ca P N Ca", "substrate_atoms": 60, "positions_from_the_learned_potential_A": [[-1.9, 8.44, 7.97], [-3.8, 4.12, 7.4], [-3.8, 5.37, 9.34], [-1.9, 6.71, 9.44], [-1.9, 8.07, 11.35], [-3.8, 9.42, 11.3], [-3.8, 5.37, 13.22], [-1.9, 6.71, 13.22], [-1.9, 8.06, 15.12], [-3.8, 4.03, 15.12], [-3.8, 5.37, 17.02], [-1.9, 6.71, 17.02], [-1.9, 8.06, 18.92], [-3.8, 9.4, 18.92], [-3.78, 5.33, 20.86], [-1.91, 6.73, 20.81], [-1.93, 8.19, 22.61], [-3.87, 9.38, 22.87], [-3.86, 5.46, 24.92], [-1.88, 6.8, 24.48], [1.9, 3.07, 7.97], [-3.8, 9.49, 7.4], [-3.8, 10.74, 9.34], [-5.7, 6.71, 9.44], [1.9, 2.7, 11.35], [0.0, 4.05, 11.3], [-3.8, 10.74, 13.22], [-5.7, 6.71, 13.22], [1.9, 2.69, 15.12], [-3.8, 9.4, 15.12], [0.0, 0.0, 17.02], [-5.7, 6.71, 17.02], [-5.7, 8.06, 18.92], [0.0, 4.03, 18.92], [-3.82, 10.67, 20.89], [-5.71, 6.63, 20.73], [-5.66, 7.99, 22.56], [0.04, 4.02, 22.66], [-3.68, 10.51, 25.19], [-5.81, 6.45, 24.27], [-1.9, 3.07, 7.97], [-0.0, 4.12, 7.4], [0.0, 5.37, 9.34], [-1.9, 1.34, 9.44], [-1.9, 2.7, 11.35], [-3.8, 4.05, 11.3], [-0.0, 5.37, 13.22], [1.9, 6.71, 13.22], [-1.9, 2.69, 15.12], [-0.0, 4.03, 15.12], [-0.0, 5.37, 17.02], [1.9, 6.71, 17.02], [-1.9, 2.69, 18.92], [-3.8, 4.03, 18.92], [-0.0, 5.4, 20.74], [-1.89, 1.35, 20.83], [-1.88, 2.73, 22.69], [-3.76, 4.06, 22.87], [0.14, 5.94, 23.83], [-1.73, 1.37, 24.59], [-5.05, 7.97, 48.6], [-1.76, 8.59, 47.64], [-3.77, 5.75, 47.24], [-3.91, 9.58, 47.55], [-6.55, 5.85, 46.03], [-4.61, 8.59, 45.57], [-3.85, 5.64, 44.15], [-1.9, 8.4, 44.07], [-5.71, 7.03, 44.16], [-4.77, 8.36, 42.49], [-6.67, 5.68, 42.49], [-1.92, 8.36, 40.82], [-3.82, 5.68, 40.82], [-3.82, 9.7, 40.82], [-6.67, 5.68, 39.15], [-4.77, 8.36, 39.15], [-3.82, 5.68, 37.48], [-1.92, 8.36, 37.48], [-5.72, 7.02, 37.48], [-4.77, 8.36, 35.81], [-6.67, 5.68, 35.81], [-1.92, 8.36, 34.14], [-3.82, 5.68, 34.14], [-3.82, 9.7, 34.14], [-6.67, 5.68, 32.47], [-4.77, 8.36, 32.47], [-3.76, 5.77, 30.83], [-1.93, 8.41, 30.9], [-5.66, 7.05, 30.72], [-4.77, 8.69, 29.27], [-6.45, 5.77, 28.84], [-1.74, 8.36, 26.9], [-3.86, 5.58, 27.42], [-3.9, 9.77, 27.02], [-5.32, 8.09, 26.24], [-1.25, 5.29, 48.6], [2.03, 5.9, 47.64], [0.03, 3.07, 47.24], [-0.11, 6.89, 47.55], [-2.75, 3.16, 46.03], [-0.81, 5.91, 45.57], [-0.05, 2.95, 44.15], [1.9, 5.72, 44.07], [-1.91, 4.35, 44.16], [-0.97, 5.68, 42.49], [-2.87, 2.99, 42.49], [1.88, 5.68, 40.82], [-0.02, 2.99, 40.82], [-0.02, 7.02, 40.82], [-2.87, 2.99, 39.15], [-0.97, 5.68, 39.15], [-0.02, 2.99, 37.48], [1.88, 5.68, 37.48], [-1.92, 4.33, 37.48], [-0.97, 5.68, 35.81], [-2.87, 2.99, 35.81], [1.88, 5.68, 34.14], [-0.02, 2.99, 34.14], [-0.02, 7.02, 34.14], [-2.87, 2.99, 32.47], [-0.97, 5.68, 32.47], [-0.12, 2.83, 30.82], [1.94, 5.68, 30.98], [-1.94, 4.35, 30.83], [-0.65, 5.78, 29.46], [-3.0, 3.21, 29.03], [2.02, 6.25, 27.25], [0.08, 3.07, 27.96], [-0.13, 6.89, 27.6], [-1.16, 5.11, 26.49]], "relaxed_positions_A": [[-1.9, 8.44, 7.97], [-3.8, 4.12, 7.4], [-3.8, 5.37, 9.34], [-1.9, 6.71, 9.44], [-1.9, 8.07, 11.35], [-3.8, 9.42, 11.3], [-3.8, 5.37, 13.22], [-1.9, 6.71, 13.22], [-1.9, 8.06, 15.12], [-3.8, 4.03, 15.12], [-3.8, 5.37, 17.02], [-1.9, 6.71, 17.02], [-1.9, 8.06, 18.92], [-3.8, 9.4, 18.92], [-3.78, 5.32, 20.89], [-1.9, 6.72, 20.81], [-1.93, 8.19, 22.61], [-3.87, 9.38, 22.85], [-3.85, 5.49, 24.94], [-1.87, 6.8, 24.49], [1.9, 3.07, 7.97], [-3.8, 9.49, 7.4], [-3.8, 10.74, 9.34], [-5.7, 6.71, 9.44], [1.9, 2.7, 11.35], [0.0, 4.05, 11.3], [-3.8, 10.74, 13.22], [-5.7, 6.71, 13.22], [1.9, 2.69, 15.12], [-3.8, 9.4, 15.12], [0.0, 0.0, 17.02], [-5.7, 6.71, 17.02], [-5.7, 8.06, 18.92], [0.0, 4.03, 18.92], [-3.82, 10.67, 20.9], [-5.71, 6.63, 20.72], [-5.66, 7.99, 22.55], [0.03, 4.0, 22.64], [-3.66, 10.56, 25.25], [-5.81, 6.46, 24.26], [-1.9, 3.07, 7.97], [-0.0, 4.12, 7.4], [0.0, 5.37, 9.34], [-1.9, 1.34, 9.44], [-1.9, 2.7, 11.35], [-3.8, 4.05, 11.3], [0.0, 5.37, 13.22], [1.9, 6.71, 13.22], [-1.9, 2.69, 15.12], [0.0, 4.03, 15.12], [0.0, 5.37, 17.02], [1.9, 6.71, 17.02], [-1.9, 2.69, 18.92], [-3.8, 4.03, 18.92], [-0.0, 5.4, 20.74], [-1.89, 1.35, 20.82], [-1.88, 2.71, 22.72], [-3.76, 4.06, 22.87], [0.13, 5.9, 23.84], [-1.76, 1.34, 24.6], [-5.05, 8.0, 48.67], [-1.76, 8.61, 47.71], [-3.77, 5.77, 47.31], [-3.91, 9.6, 47.62], [-6.55, 5.87, 46.1], [-4.61, 8.61, 45.64], [-3.85, 5.66, 44.23], [-1.9, 8.42, 44.14], [-5.71, 7.06, 44.23], [-4.77, 8.39, 42.56], [-6.67, 5.7, 42.56], [-1.92, 8.39, 40.89], [-3.82, 5.7, 40.89], [-3.82, 9.73, 40.89], [-6.67, 5.7, 39.22], [-4.77, 8.39, 39.22], [-3.82, 5.7, 37.55], [-1.92, 8.39, 37.55], [-5.72, 7.04, 37.55], [-4.77, 8.39, 35.88], [-6.67, 5.7, 35.88], [-1.92, 8.39, 34.21], [-3.82, 5.7, 34.21], [-3.82, 9.73, 34.21], [-6.67, 5.7, 32.54], [-4.77, 8.39, 32.54], [-3.77, 5.78, 30.94], [-1.93, 8.43, 30.93], [-5.66, 7.07, 30.77], [-4.77, 8.7, 29.34], [-6.45, 5.79, 28.91], [-1.74, 8.38, 26.93], [-3.87, 5.6, 27.41], [-3.89, 9.78, 27.03], [-5.32, 8.09, 26.26], [-1.25, 5.31, 48.67], [2.03, 5.92, 47.71], [0.03, 3.09, 47.31], [-0.11, 6.92, 47.62], [-2.75, 3.18, 46.1], [-0.81, 5.93, 45.64], [-0.05, 2.97, 44.23], [1.9, 5.74, 44.14], [-1.91, 4.37, 44.23], [-0.97, 5.7, 42.56], [-2.87, 3.01, 42.56], [1.88, 5.7, 40.89], [-0.02, 3.01, 40.89], [-0.02, 7.04, 40.89], [-2.87, 3.01, 39.22], [-0.97, 5.7, 39.22], [-0.02, 3.01, 37.55], [1.88, 5.7, 37.55], [-1.92, 4.36, 37.55], [-0.97, 5.7, 35.88], [-2.87, 3.01, 35.88], [1.88, 5.7, 34.21], [-0.02, 3.01, 34.21], [-0.02, 7.04, 34.21], [-2.87, 3.01, 32.54], [-0.97, 5.7, 32.54], [-0.13, 2.86, 30.86], [1.95, 5.7, 31.02], [-1.94, 4.37, 30.88], [-0.64, 5.81, 29.52], [-2.99, 3.25, 29.07], [2.02, 6.26, 27.29], [0.08, 3.08, 27.98], [-0.13, 6.91, 27.65], [-1.14, 5.16, 26.54]], "largest_force_eV_per_A": 0.063}, "notes_on_the_results": {"warnings": ["Ca₃PN's bare levels, and so the dipole, are those of its partly filled plane, and may be far from a real surface's. So may the line-up, where the crystals hardly bond."]}, "run_times": ["structure search with the learned potential PET-MAD and D3 (130 atoms): 286 s on 16 vCPUs (AMD EPYC).", "r²SCAN+rVV10 potentials and edges of a bulk crystal in our DFT code, 2 runs (2 to 5 atoms): 4 s each on 16 vCPUs (AMD EPYC).", "HSE06 band edges of a bulk crystal in our DFT code, 2 runs (2 to 5 atoms): 7 to 9 s each on 16 vCPUs (AMD EPYC, Intel Xeon).", "r²SCAN+rVV10 relaxation of a slab in our DFT code, 3 runs (60 to 130 atoms): 26 to 706 s each on 16 vCPUs (AMD EPYC, Intel Xeon).", "r²SCAN+rVV10 single point of a slab in our DFT code, 3 runs (60 to 130 atoms): 20 to 148 s each on 16 vCPUs (AMD EPYC, Intel Xeon)."]}